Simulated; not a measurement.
{"material": "amorphous Ge₂₈Si₂₀Te₅₂", "family": "chalcogenide glasses", "design": {"Ge": 28, "As": 0, "Sb": 0, "Si": 20, "Ga": 0, "chalcogens": {"Te": 100}}, "nominal_atomic_percent": {"Ge": 28, "Si": 20, "Te": 52.0}, "method": "One small cell of this glass, which a learned potential quenched from the melt. r²SCAN-D3 in the DFT code relaxed the atoms without spin, in a cell whose volume the potential had set, and HSE06 was run on the result. A gap lies between a cell's highest filled and lowest empty levels at Γ. The gap without tail states leaves about four orbitals per hundred atoms out of each band. The formation energy is from the elements' crystals, with no correction. The quench is many orders of magnitude faster than any real melt's, and the glass has no hydrogen or pores, so a deposited film may be denser or lighter. This composition may crystallise or unmix when it is really melted. In tests r²SCAN-D3 lowered the potential's resting cells by 20 to 75 meV/atom, so the potential's structures are approximate.", "check_against_measurements": "None of these values has been checked against measurements.", "atoms_in_the_cell": {"Ge": 22, "Si": 16, "Te": 41}, "shows_crystalline_order": false, "formation_energy_ev_per_atom": 0.062, "r2scan_gap_ev": 0.65, "r2scan_gap_without_tail_states_ev": 1.164, "hse06_gap_ev": 0.925, "hse06_gap_without_tail_states_ev": 1.502, "relaxation": {"converged": true, "steps": 11, "energy_change_ev": -2.007, "largest_force_left_ev_per_angstrom": 0.048}, "structure_from_the_learned_potential": {"cubic_cell_side_angstrom": 13.719, "positions_angstrom": {"Ge": [[12.947, 9.188, 5.098], [2.082, 1.992, 13.032], [2.199, 6.334, 3.47], [11.923, 4.008, 10.367], [8.972, 4.619, 8.025], [4.388, 7.355, 11.11], [3.146, 1.044, 9.253], [6.701, 8.692, 7.175], [8.843, 8.475, 0.757], [10.671, 11.227, 7.488], [6.929, 0.742, 8.091], [13.645, 3.717, 2.875], [6.727, 8.796, 4.635], [4.167, 9.131, 7.505], [10.439, 12.23, 13.038], [5.613, 1.874, 12.006], [0.713, 2.976, 5.124], [10.987, 1.708, 10.108], [0.781, 10.295, 12.975], [11.589, 0.618, 12.313], [7.575, 12.23, 5.415], [12.044, 10.301, 13.498]], "Si": [[9.059, 3.721, 2.427], [9.544, 10.342, 2.249], [13.538, 9.577, 8.75], [5.189, 12.706, 5.324], [7.481, 9.463, 12.644], [11.007, 2.545, 13.666], [1.24, 9.48, 10.679], [1.469, 6.208, 9.05], [4.653, 9.502, 3.629], [4.398, 1.186, 5.181], [12.813, 3.042, 6.974], [7.473, 2.912, 4.055], [7.094, 6.679, 3.517], [0.305, 0.358, 12.451], [8.613, 10.241, 4.389], [4.408, 8.622, 1.465]], "Te": [[11.912, 0.853, 7.808], [13.216, 6.244, 3.327], [7.098, 7.739, 10.845], [2.72, 8.681, 5.02], [11.253, 2.309, 2.502], [5.541, 6.344, 1.471], [10.321, 5.971, 9.87], [0.874, 7.008, 11.356], [3.369, 3.221, 11.032], [8.886, 12.62, 1.426], [10.961, 7.983, 13.035], [0.554, 3.765, 9.003], [2.063, 3.734, 1.308], [4.078, 0.426, 13.667], [8.596, 3.381, 13.68], [11.294, 9.951, 9.792], [13.556, 7.371, 7.5], [8.437, 2.384, 9.706], [1.071, 12.985, 10.341], [2.555, 4.7, 5.647], [8.632, 1.085, 5.435], [3.766, 11.893, 7.193], [5.35, 10.4, 13.624], [5.361, 2.076, 2.993], [1.906, 0.684, 4.93], [4.361, 11.932, 3.077], [12.634, 4.305, 12.861], [8.502, 11.467, 11.423], [10.261, 8.945, 5.931], [3.955, 6.266, 8.581], [12.049, 10.419, 2.451], [7.67, 11.153, 7.853], [0.937, 12.561, 0.664], [11.03, 4.561, 6.158], [9.527, 6.232, 2.853], [6.652, 4.966, 5.365], [1.944, 8.413, 0.878], [13.661, 11.246, 6.855], [4.92, 2.52, 7.293], [3.712, 9.903, 10.265], [5.335, 13.512, 10.274]]}}, "structure_relaxed_by_dft": {"cubic_cell_side_angstrom": 13.719, "positions_angstrom": {"Ge": [[13.24, 9.13, 5.149], [1.911, 1.859, 12.85], [2.056, 6.39, 3.514], [12.0, 3.997, 10.507], [8.844, 4.633, 8.249], [4.313, 7.361, 11.135], [3.346, 1.258, 9.2], [6.773, 8.566, 7.142], [8.657, 8.688, 0.797], [10.609, 11.294, 7.328], [7.008, 0.536, 8.31], [13.503, 3.711, 2.917], [6.73, 8.785, 4.584], [4.303, 9.34, 7.398], [10.42, 12.154, 12.968], [5.533, 2.18, 12.163], [0.693, 3.077, 5.146], [11.123, 1.704, 10.063], [0.726, 10.23, 13.06], [11.66, 0.484, 12.188], [7.62, 12.294, 5.431], [11.965, 10.143, 13.527]], "Si": [[9.219, 3.579, 2.429], [9.456, 10.582, 2.124], [13.436, 9.769, 8.764], [5.243, 12.788, 5.284], [7.335, 9.456, 12.64], [11.205, 2.355, 13.655], [1.252, 9.936, 10.618], [1.428, 6.345, 9.015], [4.656, 9.557, 3.568], [4.498, 1.302, 5.304], [12.719, 3.186, 6.919], [7.675, 2.765, 4.093], [7.08, 6.628, 3.437], [0.332, 0.084, 12.263], [8.563, 10.319, 4.254], [4.204, 8.588, 1.464]], "Te": [[12.312, 0.871, 7.901], [13.007, 6.225, 3.194], [7.01, 7.882, 10.694], [2.745, 8.739, 5.091], [11.404, 2.035, 2.519], [5.117, 6.238, 1.792], [10.413, 5.894, 10.01], [0.889, 7.237, 11.261], [3.216, 3.424, 11.193], [9.115, 12.978, 1.396], [10.707, 8.001, 12.963], [0.52, 3.882, 8.956], [1.85, 2.618, 1.635], [4.007, 0.558, 13.704], [8.75, 2.971, 13.671], [11.15, 10.113, 9.695], [13.393, 7.483, 7.552], [8.591, 2.34, 9.796], [1.199, 12.729, 10.206], [2.545, 4.797, 5.622], [8.9, 0.968, 5.516], [3.958, 12.008, 7.26], [4.979, 10.219, 13.394], [5.426, 2.182, 3.091], [1.998, 0.801, 5.322], [4.569, 12.001, 2.989], [12.852, 4.173, 12.982], [8.395, 11.456, 11.442], [10.301, 9.04, 5.708], [3.91, 6.263, 8.615], [11.926, 10.221, 2.444], [7.706, 11.101, 7.808], [0.889, 12.504, 0.614], [10.645, 4.354, 6.181], [9.248, 6.222, 2.166], [7.075, 4.96, 5.364], [1.661, 8.395, 1.097], [0.015, 11.298, 6.775], [5.245, 2.53, 7.43], [3.795, 9.849, 10.106], [5.396, 0.013, 10.492]]}}, "run_times": ["a learned potential's quench at 0.5 K/ps in LAMMPS, 4 melts to a run, 4 runs (400 atoms): 6,197 to 6,315 s each on 4 vCPUs (AMD EPYC).", "a learned potential's quench of 6 small cells in LAMMPS (79 atoms): 292 s on 4 vCPUs (AMD EPYC).", "r²SCAN-D3 relaxation, 6 runs (79 to 81 atoms): 138 to 391 s each on 16 vCPUs (AMD EPYC).", "r²SCAN-D3 single point, 6 runs (79 to 81 atoms): 9 to 16 s each on 16 vCPUs (AMD EPYC).", "HSE06 single point, 6 runs (79 to 81 atoms): 24 to 54 s each on 16 vCPUs (AMD EPYC, Intel Xeon)."]}